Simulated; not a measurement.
{"formula": "Zn4OF6", "space_group": "P4_2/nmc", "property": "elastic stiffness", "method": {"name": "r²SCAN, from the stresses under small strains with the atoms relaxed, at 0 K", "program": "dft", "known_error": "In our tests of r²SCAN on semiconductors and insulators without moments, the bulk modulus was typically 6% from the measured one (167 crystals), and the shear modulus 4%, mostly too high (57)."}, "notes": ["The remaining notes are on the crystal's structure and ground state.", "The gap of a halide in r²SCAN is typically 25 to 35% too narrow, by our tests."], "caution": "Some of these results are doubtful; see the notes after them.", "structure": {"origin_choice": 2, "cell": {"a": 6.864, "c": 5.067}, "sites": [["Zn", "8g", 0.25, 0.5067, 0.0523], ["O", "2a", 0.75, 0.25, 0.75], ["F", "4d", 0.25, 0.25, 0.3989], ["F", "8f", 0.5427, 0.4573, 0.25]], "relaxed_in": "r²SCAN", "starting_structure": "a guess, made by putting other elements into another crystal's structure, and relaxing or resizing it with learned potentials"}, "values": {"bulk_modulus_GPa": null, "shear_modulus_GPa": null, "young_modulus_GPa": null, "poisson_ratio": null, "elastically_stable": null, "elastic_constants_GPa": null, "density_g_per_cm3": 5.45}, "ground_state": {"method": "r²SCAN", "program": "dft", "energy_above_hull_meV_per_atom": 41, "magnetic_order": "none"}, "notes_on_the_results": {"notes": ["Two cells with opposite strains lie on average 0.11 meV per atom lower than they would if their stress were linear in the strain, so the stresses give no reliable elastic constants. That happens where the structure is a shallow saddle at 0 K, so that a small strain of either sign tips its atoms off their places.", "A linear fit to the stresses all the same gives, in GPa, C₁₁ = 175, C₁₂ = 105, C₁₃ = 61.2, C₃₃ = 147, C₄₄ = 12.9, C₆₆ = 57.3 (atoms relaxed under strains of about 1%, x along a and y in the plane of a and b). Hill's mean of those gives a bulk modulus of 104 GPa and a shear modulus of 28.7 GPa. These numbers may be far off, and don't count as results.", "The remaining notes are on the crystal's structure and ground state.", "Learned potentials relaxed some other structures of this formula and put them higher, and DFT didn't calculate them, so one may still be lower."]}, "run_times": {"this_property": ["r²SCAN relaxation in a fixed cell for the elastic constants, 5 runs (22 atoms, 72 k-points): from 9 s (4 steps) to 21 s (7 steps) on 16 vCPUs (AMD EPYC), summing to 74 s."]}}